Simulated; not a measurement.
{"material": "F-43m AlP(110) on Pmc2₁ AlInN₂(100) [wurtzite (11-20)]", "family": "junctions of semiconductors and insulators", "design": {"substrate": "AlInN2", "film": "AlP", "fit": 1}, "method": "One abrupt interface between two stoichiometric slabs in vacuum, at 0 K, with the film strained to the substrate. Indices are on the axes of each space group's standard setting. Each crystal was relaxed beforehand in r²SCAN+rVV10 in VASP. The learned potential PET-MAD ranked its faces and endings, and with D3 chose the arrangement, and but for magnetic metals and some other magnets set the film's thinning and inner displacements and each slab's far face, which DFT holds as they are. r²SCAN+rVV10 in our DFT code (PAW, 480 eV, dipole correction) relaxed up to 6 Å on each side of the interface, and the same atoms of each slab alone, for up to three pairs of endings. The values are those of the pair with the highest work of separation less the cost of its two cuts, which is the potential's less what the bare slabs gain in DFT. Band edges are those of the unstrained bulk crystals in HSE06, plus any spin–orbit shift from r²SCAN in VASP, lined up by the atoms' potentials in each slab's middle, and followed to the interface along any field there.", "check_against_measurements": {"summary": "The valence offsets were compared with published measurements on 103 pairs, whatever face was measured, and the conduction offsets on 40, many of them derived from measured gaps. They were 0.91 and 0.93 eV off (root mean square). Half of the valence offsets were within 0.38 eV, but 19 missed by over 1 eV, and the worst by 3.9 eV. Sorted afterwards, those with a face that is said to be made neutral by a partly filled plane, or with a warning of a field, did no better than predicting no change, and those with a gap of over 6 eV were about 1.2 eV off. The work and the dipole are unchecked. About a fifth of the library was added after this comparison: most of its magnets, ordered alloys and semimetals, every crystal of over 24 atoms, and those with Pr, Nd or a noble gas.", "properties": {"valence offset": {"bar": "missed, with a mean error in a change of 0.92 eV, against a bar of 0.35 and 1.76 for predicting no change", "least_change_taken_as_resolved": "0.95 eV"}, "conduction offset": {"bar": "missed, with a mean error in a change of 0.70 eV, against a bar of 0.35 and 1.42 for predicting no change", "least_change_taken_as_resolved": "0.95 eV"}}}, "known_limit": "Our DFT code often warns that a k-mesh, which is shifted off Γ, lacks the crystal's symmetry. For 107 bulk crystals with that warning, the HSE06 gaps were within 0.1 eV of VASP's. Its effect on the slabs is untested.", "warnings": ["Under this face, AlInN₂'s ordered cell has planes with unlike shares of In and Al, where a random alloy's are alike. So its bare levels and the values belong to this ordering and ending, and needn't be the alloy's.", "AlInN₂ is a small ordered cell, which stands for a crystal whose mixed atoms are usually disordered. Its gap and band edges may differ from a random one's by a few tenths of an eV.", "Nothing tests how far the two crystals would react in time, or whether this interface could be grown. Other faces, endings or oxygen contents can give very different values."], "caution": "Some of these results are doubtful; see the notes after them.", "substrate": {"formula": "AlInN2", "space_group": "Pmc2_1", "lattice_lengths_A": [3.288, 5.762, 5.368], "face": "(100)", "cells_in_the_ending": 1, "outer_planes_before_relaxing": "In₂N₂, Al₂N₂ at 1.6 Å", "on_the_relaxed_bare_face": "each element's outermost atom lies at a depth of 0.0 Å for N, 0.0 Å for In and 1.6 Å for Al", "hse06_gap_eV": 2.51, "r2scan_rvv10_gap_without_spin_orbit_coupling_eV": 1.75, "spin_orbit_coupling_included": true, "bare_ionisation_energy_eV": 5.72, "bare_electron_affinity_eV": 3.2}, "film": {"formula": "AlP", "space_group": "F-43m", "lattice_lengths_A": [5.464, 5.464, 5.464], "face": "(110)", "cells_in_the_ending": 1, "outer_planes_before_relaxing": "AlP, AlP at 1.9 Å", "on_the_relaxed_bare_face": "each element's outermost atom lies at a depth of 0.0 Å for P and 0.6 Å for Al", "note": "The lattice lengths are the unstrained crystal's, and the bare levels the strained film's.", "hse06_gap_eV": 2.27, "r2scan_rvv10_gap_without_spin_orbit_coupling_eV": 1.86, "spin_orbit_coupling_included": false, "bare_ionisation_energy_eV": 6.23, "bare_electron_affinity_eV": 3.96}, "fit": "3 cells of AlP(110) on 2 of AlInN₂(100), with [001] along [001], in 61.9 Å² and 156 atoms; the film is strained by −0.6% and −1.8% in the plane and +0.9% along its normal", "values": {"valence_offset_eV": 0.96, "conduction_offset_eV": 0.72, "work_of_separation_J_per_m2": 1.74, "shortest_distance_across_A": 1.81, "interface_dipole_eV": 1.48, "alignment": "staggered (type II), with the lower conduction edge in AlInN₂ and the higher valence edge in AlP"}, "standard_errors": {}, "definitions": {"valence_offset_eV": "The film's valence edge less the substrate's.", "conduction_offset_eV": "The film's conduction edge less the substrate's.", "work_of_separation_J_per_m2": "The energy to part the interface into two relaxed slabs, with the film still strained.", "shortest_distance_across_A": "The shortest distance between an atom of the substrate and one of the film.", "interface_dipole_eV": "How far joining raises the film's levels against the substrate's, from where a common vacuum level puts them."}, "search": ["the learned potential PET-MAD, with D3's dispersion, relaxed 32 placings of 2 pairs of endings, and has a work of separation of 1.59 J/m² for this one", "AlInN₂ ends, before relaxing and in one cell of its face, in In₂N₂, Al₂N₂ at 1.6 Å", "AlP ends, before relaxing and in one cell of its face, in AlP, AlP at 1.9 Å", "AlInN₂'s indices are on its ordered cell's axes, and its (100) is the (11-20) face of its parent wurtzite"], "other_endings": ["in the same DFT with AlInN₂ ending in Al₂N₂, In₂N₂ at 1.6 Å, which ranks 0.51 J/m² behind: valence offset +1.49 eV, conduction offset +1.24 eV, dipole +0.93 eV and work of separation 1.23 J/m², with a bare ionisation energy of 6.79 eV for AlInN₂ and P–N nearest across (its joined cell's furthest atom, of Al, moved 0.88 Å)"], "bonding": "shortest distance across 1.81 Å (P–N, the film's atom first); contacts within 1.17 times their covalent radii and 0.7 Å of both atoms' shortest: P–N 1.6 per nm² at 1.81 Å, Al–N 4.8 per nm² at 1.84–1.92 Å, P–In 3.2 per nm² at 2.47–2.52 Å", "structure": {"cell_A": [[5.368, 0.0, 0.0], [0.0, 11.524, 0.0], [0.0, 0.0, 51.2]], "symbols": "Al Al N N In In N N Al Al N N In In N N Al Al N N In In N N Al Al N N In In N N Al Al N N In In N N Al Al N N In In N N Al Al N N In In N N Al Al N N In In N N Al Al N N In In N N Al Al N N In In N N Al Al N N In In N N Al Al N N In In N N Al P Al P Al P Al P Al P Al P Al P Al P Al P Al P Al P Al P Al P Al P Al P Al P Al P Al P Al P Al P Al P Al P Al P Al P Al P Al P Al P Al P Al P Al P", "substrate_atoms": 96, "positions_from_the_learned_potential_A": [[2.76, 3.59, 7.04], [0.07, 2.18, 7.04], [4.51, 3.67, 6.72], [1.82, 2.1, 6.72], [5.34, 4.79, 8.31], [2.66, 0.98, 8.31], [2.15, 4.67, 8.43], [4.83, 1.09, 8.43], [2.7, 3.79, 10.07], [0.02, 1.97, 10.07], [4.59, 3.68, 10.02], [1.9, 2.08, 10.02], [0.0, 4.75, 11.68], [2.69, 1.01, 11.68], [2.19, 4.67, 11.68], [4.87, 1.09, 11.68], [2.7, 3.81, 13.32], [0.01, 1.96, 13.32], [4.57, 3.65, 13.32], [1.89, 2.11, 13.32], [0.0, 4.75, 14.97], [2.69, 1.01, 14.97], [2.19, 4.67, 14.97], [4.87, 1.09, 14.97], [2.7, 3.81, 16.61], [0.01, 1.96, 16.61], [4.57, 3.65, 16.61], [1.89, 2.11, 16.61], [0.0, 4.75, 18.26], [2.69, 1.01, 18.26], [2.19, 4.67, 18.26], [4.87, 1.09, 18.26], [2.7, 3.81, 19.9], [0.01, 1.96, 19.9], [4.57, 3.65, 19.9], [1.89, 2.11, 19.9], [0.0, 4.76, 21.52], [2.67, 1.0, 21.53], [2.18, 4.67, 21.56], [4.85, 1.1, 21.56], [2.72, 3.8, 23.15], [5.35, 1.97, 23.18], [4.58, 3.69, 23.2], [1.87, 2.15, 23.17], [5.37, 4.63, 24.9], [2.47, 1.05, 24.82], [2.22, 4.64, 24.89], [4.87, 1.24, 24.85], [2.76, 9.35, 7.04], [0.07, 7.94, 7.04], [4.51, 9.43, 6.72], [1.82, 7.86, 6.72], [5.34, 10.55, 8.31], [2.66, 6.74, 8.31], [2.15, 10.43, 8.43], [4.83, 6.86, 8.43], [2.7, 9.56, 10.07], [0.02, 7.73, 10.07], [4.59, 9.44, 10.02], [1.9, 7.85, 10.02], [0.0, 10.51, 11.68], [2.69, 6.78, 11.68], [2.19, 10.43, 11.68], [4.87, 6.86, 11.68], [2.7, 9.57, 13.32], [0.01, 7.72, 13.32], [4.57, 9.41, 13.32], [1.89, 7.87, 13.32], [0.0, 10.51, 14.97], [2.69, 6.78, 14.97], [2.19, 10.43, 14.97], [4.87, 6.86, 14.97], [2.7, 9.57, 16.61], [0.01, 7.72, 16.61], [4.57, 9.41, 16.61], [1.89, 7.87, 16.61], [0.0, 10.51, 18.26], [2.69, 6.78, 18.26], [2.19, 10.43, 18.26], [4.87, 6.86, 18.26], [2.7, 9.57, 19.9], [0.01, 7.72, 19.9], [4.57, 9.41, 19.9], [1.89, 7.87, 19.9], [5.36, 10.51, 21.56], [2.69, 6.76, 21.5], [2.16, 10.44, 21.49], [4.86, 6.84, 21.54], [2.69, 9.55, 23.07], [5.34, 7.71, 23.19], [4.56, 9.4, 23.2], [1.86, 7.85, 23.14], [0.01, 10.45, 25.03], [2.51, 6.85, 24.82], [2.1, 10.45, 24.58], [4.87, 6.75, 24.83], [1.16, 4.32, 43.86], [0.06, 2.4, 44.48], [4.26, 2.4, 42.42], [2.9, 4.32, 42.32], [1.55, 4.32, 40.36], [0.19, 2.4, 40.41], [4.25, 2.4, 38.44], [2.9, 4.32, 38.44], [1.57, 4.32, 36.49], [0.21, 2.4, 36.49], [4.25, 2.4, 34.55], [2.9, 4.32, 34.55], [1.57, 4.32, 32.6], [0.21, 2.4, 32.6], [4.27, 2.42, 30.6], [2.89, 4.32, 30.6], [1.74, 4.3, 28.55], [0.24, 2.48, 28.58], [4.49, 1.97, 26.53], [3.14, 4.24, 26.37], [1.16, 8.16, 43.86], [0.06, 6.24, 44.48], [4.26, 6.24, 42.42], [2.9, 8.16, 42.32], [1.55, 8.16, 40.36], [0.19, 6.24, 40.41], [4.25, 6.24, 38.44], [2.9, 8.16, 38.44], [1.57, 8.16, 36.49], [0.21, 6.24, 36.49], [4.25, 6.24, 34.55], [2.9, 8.16, 34.55], [1.57, 8.16, 32.6], [0.21, 6.24, 32.6], [4.27, 6.2, 30.63], [2.94, 8.14, 30.71], [1.43, 8.24, 28.95], [0.31, 6.18, 28.68], [4.58, 6.71, 26.7], [2.71, 7.99, 27.01], [1.16, 0.48, 43.86], [0.06, 10.08, 44.48], [4.26, 10.08, 42.42], [2.9, 0.48, 42.32], [1.55, 0.48, 40.36], [0.19, 10.08, 40.41], [4.25, 10.08, 38.44], [2.9, 0.48, 38.44], [1.57, 0.48, 36.49], [0.21, 10.08, 36.49], [4.25, 10.08, 34.55], [2.9, 0.48, 34.55], [1.57, 0.48, 32.6], [0.21, 10.08, 32.6], [4.27, 10.09, 30.64], [2.91, 0.5, 30.71], [1.36, 0.43, 28.95], [0.06, 10.06, 28.64], [3.07, 10.06, 26.13], [2.84, 0.54, 27.23]], "relaxed_positions_A": [[2.76, 3.59, 7.04], [0.07, 2.18, 7.04], [4.51, 3.67, 6.72], [1.82, 2.1, 6.72], [5.34, 4.79, 8.31], [2.66, 0.98, 8.31], [2.15, 4.67, 8.43], [4.83, 1.09, 8.43], [2.7, 3.79, 10.07], [0.02, 1.97, 10.07], [4.59, 3.68, 10.02], [1.9, 2.08, 10.02], [0.0, 4.75, 11.68], [2.69, 1.01, 11.68], [2.19, 4.67, 11.68], [4.87, 1.09, 11.68], [2.7, 3.81, 13.32], [0.01, 1.96, 13.32], [4.57, 3.65, 13.32], [1.89, 2.11, 13.32], [0.0, 4.75, 14.97], [2.69, 1.01, 14.97], [2.19, 4.67, 14.97], [4.87, 1.09, 14.97], [2.7, 3.81, 16.61], [0.01, 1.96, 16.61], [4.57, 3.65, 16.61], [1.89, 2.11, 16.61], [0.0, 4.75, 18.26], [2.69, 1.01, 18.26], [2.19, 4.67, 18.26], [4.87, 1.09, 18.26], [2.7, 3.81, 19.9], [0.01, 1.96, 19.9], [4.57, 3.65, 19.9], [1.89, 2.11, 19.9], [-0.0, 4.74, 21.58], [2.67, 1.01, 21.58], [2.18, 4.65, 21.56], [4.85, 1.13, 21.57], [2.7, 3.79, 23.19], [5.34, 2.01, 23.21], [4.58, 3.73, 23.3], [1.88, 2.13, 23.21], [5.28, 4.77, 25.09], [1.99, 1.07, 25.04], [2.13, 4.61, 24.89], [5.12, 1.18, 24.9], [2.76, 9.35, 7.04], [0.07, 7.94, 7.04], [4.51, 9.43, 6.72], [1.82, 7.86, 6.72], [5.34, 10.55, 8.31], [2.66, 6.74, 8.31], [2.15, 10.43, 8.43], [4.83, 6.86, 8.43], [2.7, 9.56, 10.07], [0.02, 7.73, 10.07], [4.59, 9.44, 10.02], [1.9, 7.85, 10.02], [0.0, 10.51, 11.68], [2.69, 6.78, 11.68], [2.19, 10.43, 11.68], [4.87, 6.86, 11.68], [2.7, 9.57, 13.32], [0.01, 7.72, 13.32], [4.57, 9.41, 13.32], [1.89, 7.87, 13.32], [0.0, 10.51, 14.97], [2.69, 6.78, 14.97], [2.19, 10.43, 14.97], [4.87, 6.86, 14.97], [2.7, 9.57, 16.61], [0.01, 7.72, 16.61], [4.57, 9.41, 16.61], [1.89, 7.87, 16.61], [0.0, 10.51, 18.26], [2.69, 6.78, 18.26], [2.19, 10.43, 18.26], [4.87, 6.86, 18.26], [2.7, 9.57, 19.9], [0.01, 7.72, 19.9], [4.57, 9.41, 19.9], [1.89, 7.87, 19.9], [5.35, 10.54, 21.56], [2.69, 6.75, 21.51], [2.15, 10.45, 21.46], [4.86, 6.83, 21.52], [2.67, 9.55, 23.05], [5.36, 7.72, 23.15], [4.53, 9.4, 23.12], [1.87, 7.83, 23.15], [-0.07, 10.32, 24.99], [2.61, 6.77, 24.82], [2.03, 10.45, 24.52], [4.87, 6.88, 24.81], [1.12, 4.34, 43.82], [0.02, 2.42, 44.44], [4.21, 2.42, 42.39], [2.86, 4.34, 42.28], [1.51, 4.34, 40.33], [0.15, 2.42, 40.37], [4.21, 2.42, 38.41], [2.86, 4.34, 38.41], [1.53, 4.34, 36.46], [0.17, 2.42, 36.46], [4.21, 2.42, 34.51], [2.86, 4.34, 34.51], [1.53, 4.34, 32.56], [0.17, 2.42, 32.56], [4.24, 2.46, 30.54], [2.84, 4.35, 30.53], [1.68, 4.39, 28.46], [0.2, 2.51, 28.49], [4.42, 1.91, 26.45], [3.08, 4.03, 26.32], [1.12, 8.19, 43.82], [0.02, 6.26, 44.44], [4.21, 6.26, 42.39], [2.86, 8.18, 42.28], [1.51, 8.18, 40.33], [0.15, 6.26, 40.37], [4.21, 6.26, 38.41], [2.86, 8.18, 38.41], [1.53, 8.18, 36.46], [0.17, 6.26, 36.46], [4.21, 6.26, 34.51], [2.86, 8.18, 34.51], [1.53, 8.18, 32.56], [0.17, 6.26, 32.56], [4.26, 6.21, 30.53], [2.95, 8.14, 30.72], [1.42, 8.19, 29.01], [0.16, 6.27, 28.48], [4.93, 7.75, 26.53], [2.59, 7.91, 27.0], [1.12, 0.5, 43.82], [0.02, 10.1, 44.44], [4.21, 10.1, 42.39], [2.86, 0.5, 42.28], [1.51, 0.5, 40.33], [0.15, 10.11, 40.37], [4.21, 10.1, 38.41], [2.86, 0.5, 38.41], [1.53, 0.5, 36.46], [0.17, 10.1, 36.46], [4.21, 10.1, 34.51], [2.86, 0.5, 34.51], [1.53, 0.5, 32.56], [0.17, 10.1, 32.56], [4.21, 10.11, 30.62], [2.86, 0.53, 30.66], [1.34, 0.44, 28.87], [0.05, 10.02, 28.65], [2.92, 9.94, 26.05], [2.96, 0.35, 27.25]], "largest_force_eV_per_A": 0.042}, "notes_on_the_results": {"warnings": ["The joined cell has rearranged, moving an atom of Al in AlP by 1.7 Å, and another search could end elsewhere."]}, "run_times": ["structure search with the learned potential PET-MAD and D3 (156 atoms): 244 s on 16 vCPUs (Intel Xeon).", "r²SCAN+rVV10 potentials and edges of a bulk crystal in our DFT code, 2 runs (2 to 8 atoms): 5 to 12 s each on 16 vCPUs (AMD EPYC).", "HSE06 band edges of a bulk crystal in our DFT code, 2 runs (2 to 8 atoms): 4 to 9 s each on 16 vCPUs (AMD EPYC).", "r²SCAN+rVV10 relaxation of a slab in our DFT code, 5 runs (60 to 156 atoms): 35 to 790 s each on 16 vCPUs (AMD EPYC, Intel Xeon).", "r²SCAN+rVV10 single point of a slab in our DFT code, 5 runs (60 to 156 atoms): 26 to 115 s each on 16 vCPUs (AMD EPYC, Intel Xeon)."]}